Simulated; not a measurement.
{"material": "Fm-3m CeO₂(110) on F-43m ZnSe(110)", "family": "junctions of semiconductors and insulators", "design": {"substrate": "ZnSe", "film": "CeO2", "fit": 1}, "method": "One abrupt interface between two stoichiometric slabs in vacuum, at 0 K, with the film strained to the substrate. Indices are on the axes of each space group's standard setting. Each crystal was relaxed beforehand in r²SCAN+rVV10 in VASP. The learned potential PET-MAD ranked its faces and endings, and with D3 chose the arrangement, and but for magnetic metals and some other magnets set the film's thinning and inner displacements and each slab's far face, which DFT holds as they are. r²SCAN+rVV10 in our DFT code (PAW, 480 eV, dipole correction) relaxed up to 6 Å on each side of the interface, and the same atoms of each slab alone, for up to three pairs of endings. The values are those of the pair with the highest work of separation less the cost of its two cuts, which is the potential's less what the bare slabs gain in DFT. Band edges are those of the unstrained bulk crystals in HSE06, plus any spin–orbit shift from r²SCAN in VASP, lined up by the atoms' potentials in each slab's middle, and followed to the interface along any field there.", "check_against_measurements": {"summary": "The valence offsets were compared with published measurements on 103 pairs, whatever face was measured, and the conduction offsets on 40, many of them derived from measured gaps. They were 0.91 and 0.93 eV off (root mean square). Half of the valence offsets were within 0.38 eV, but 19 missed by over 1 eV, and the worst by 3.9 eV. Sorted afterwards, those with a face that is said to be made neutral by a partly filled plane, or with a warning of a field, did no better than predicting no change, and those with a gap of over 6 eV were about 1.2 eV off. The work and the dipole are unchecked. About a fifth of the library was added after this comparison: most of its magnets, ordered alloys and semimetals, every crystal of over 24 atoms, and those with Pr, Nd or a noble gas.", "properties": {"valence offset": {"bar": "missed, with a mean error in a change of 0.92 eV, against a bar of 0.35 and 1.76 for predicting no change", "least_change_taken_as_resolved": "0.95 eV"}, "conduction offset": {"bar": "missed, with a mean error in a change of 0.70 eV, against a bar of 0.35 and 1.42 for predicting no change", "least_change_taken_as_resolved": "0.95 eV"}}}, "known_limit": "Our DFT code often warns that a k-mesh, which is shifted off Γ, lacks the crystal's symmetry. For 107 bulk crystals with that warning, the HSE06 gaps were within 0.1 eV of VASP's. Its effect on the slabs is untested.", "warnings": ["Nothing tests how far the two crystals would react in time, or whether this interface could be grown. Other faces, endings or oxygen contents can give very different values."], "substrate": {"formula": "ZnSe", "space_group": "F-43m", "lattice_lengths_A": [5.645, 5.645, 5.645], "face": "(110)", "cells_in_the_ending": 1, "outer_planes_before_relaxing": "ZnSe, ZnSe at 2.0 Å", "on_the_relaxed_bare_face": "each element's outermost atom lies at a depth of 0.0 Å for Se and 0.6 Å for Zn", "hse06_gap_eV": 2.34, "r2scan_rvv10_gap_without_spin_orbit_coupling_eV": 1.87, "spin_orbit_coupling_included": true, "bare_ionisation_energy_eV": 6.18, "bare_electron_affinity_eV": 3.84}, "film": {"formula": "CeO2", "space_group": "Fm-3m", "lattice_lengths_A": [5.422, 5.422, 5.422], "face": "(110)", "cells_in_the_ending": 1, "outer_planes_before_relaxing": "CeO₂, CeO₂ at 1.9 Å", "on_the_relaxed_bare_face": "each element's outermost atom lies at a depth of 0.0 Å for O and 0.1 Å for Ce", "note": "The lattice lengths are the unstrained crystal's, and the bare levels the strained film's.", "hse06_gap_eV": 3.48, "r2scan_rvv10_gap_without_spin_orbit_coupling_eV": 2.23, "spin_orbit_coupling_included": true, "bare_ionisation_energy_eV": 6.18, "bare_electron_affinity_eV": 2.71}, "fit": "1 cell of CeO₂(110) on 1 of ZnSe(110), with [1-10] along [1-10], in 22.5 Å² and 50 atoms; the film is strained by +4.1% and +4.1% in the plane and −3.4% along its normal", "values": {"valence_offset_eV": -2.14, "conduction_offset_eV": -1.01, "work_of_separation_J_per_m2": 1.18, "shortest_distance_across_A": 1.95, "interface_dipole_eV": -2.14, "alignment": "staggered (type II), with the lower conduction edge in CeO₂ and the higher valence edge in ZnSe"}, "standard_errors": {}, "definitions": {"valence_offset_eV": "The film's valence edge less the substrate's.", "conduction_offset_eV": "The film's conduction edge less the substrate's.", "work_of_separation_J_per_m2": "The energy to part the interface into two relaxed slabs, with the film still strained.", "shortest_distance_across_A": "The shortest distance between an atom of the substrate and one of the film.", "interface_dipole_eV": "How far joining raises the film's levels against the substrate's, from where a common vacuum level puts them."}, "search": ["the learned potential PET-MAD, with D3's dispersion, relaxed 32 placings, and has a work of separation of 1.25 J/m² for this one", "ZnSe ends, before relaxing and in one cell of its face, in ZnSe, ZnSe at 2.0 Å", "CeO₂ ends, before relaxing and in one cell of its face, in CeO₂, CeO₂ at 1.9 Å"], "other_endings": [], "bonding": "shortest distance across 1.95 Å (O–Zn, the film's atom first); contacts within 1.17 times their covalent radii and 0.7 Å of both atoms' shortest: O–Zn 4.4 per nm² at 1.95 Å, Ce–Se 4.4 per nm² at 3.00 Å", "structure": {"cell_A": [[3.991, 0.0, 0.0], [0.0, 5.645, 0.0], [0.0, 0.0, 50.4]], "symbols": "Zn Se Zn Se Zn Se Zn Se Zn Se Zn Se Zn Se Zn Se Zn Se Zn Se Ce O O Ce O O Ce O O Ce O O Ce O O Ce O O Ce O O Ce O O Ce O O Ce O O", "substrate_atoms": 20, "positions_from_the_learned_potential_A": [[1.99, 3.24, 7.5], [3.99, 4.36, 6.87], [0.0, 5.63, 8.94], [2.0, 1.41, 9.04], [2.0, 2.83, 11.04], [0.0, 4.25, 11.0], [0.0, 0.0, 13.01], [2.0, 1.41, 13.01], [2.0, 2.82, 15.01], [0.0, 4.23, 15.01], [0.0, 0.0, 17.0], [2.0, 1.41, 17.0], [2.0, 2.82, 19.0], [0.0, 4.23, 19.0], [3.99, 5.62, 21.04], [1.99, 1.39, 20.94], [2.0, 2.84, 22.9], [0.0, 4.24, 23.05], [0.0, 0.11, 25.08], [2.0, 1.42, 24.83], [0.02, 0.68, 43.4], [2.01, 5.01, 43.53], [2.0, 1.96, 43.53], [2.0, 3.5, 41.9], [0.01, 2.09, 41.75], [0.01, 4.92, 41.75], [0.01, 0.69, 39.85], [2.0, 4.92, 39.9], [2.0, 2.08, 39.9], [2.0, 3.51, 38.07], [0.01, 2.1, 38.07], [0.01, 4.92, 38.07], [0.01, 0.69, 36.22], [2.0, 4.92, 36.22], [2.0, 2.1, 36.22], [2.0, 3.51, 34.37], [0.01, 2.1, 34.37], [0.01, 4.92, 34.37], [0.01, 0.69, 32.52], [2.0, 4.92, 32.52], [2.0, 2.1, 32.52], [2.0, 3.5, 30.71], [0.01, 2.14, 30.69], [0.01, 4.96, 30.66], [0.01, 0.71, 28.76], [2.0, 4.84, 28.77], [2.0, 2.02, 28.89], [2.0, 3.43, 27.11], [0.01, 2.24, 27.23], [0.0, 4.85, 26.78]], "relaxed_positions_A": [[1.99, 3.24, 7.5], [3.99, 4.36, 6.87], [0.0, 5.63, 8.94], [2.0, 1.41, 9.04], [2.0, 2.83, 11.04], [0.0, 4.25, 11.0], [0.0, 0.0, 13.01], [2.0, 1.41, 13.01], [2.0, 2.82, 15.01], [0.0, 4.23, 15.01], [0.0, 0.0, 17.0], [2.0, 1.41, 17.0], [2.0, 2.82, 19.0], [0.0, 4.23, 19.0], [3.99, 5.63, 21.02], [2.0, 1.39, 20.96], [2.0, 2.84, 22.9], [0.0, 4.25, 23.05], [0.0, 0.11, 25.06], [2.0, 1.43, 24.86], [0.01, 0.63, 43.41], [2.0, 4.96, 43.54], [1.99, 1.91, 43.54], [2.0, 3.45, 41.92], [0.0, 2.04, 41.77], [0.01, 4.88, 41.77], [0.01, 0.64, 39.86], [2.0, 4.87, 39.92], [2.0, 2.04, 39.92], [2.0, 3.46, 38.09], [0.0, 2.05, 38.09], [0.0, 4.87, 38.09], [0.0, 0.64, 36.23], [2.0, 4.87, 36.23], [2.0, 2.05, 36.23], [2.0, 3.46, 34.38], [0.0, 2.05, 34.38], [0.0, 4.87, 34.38], [0.0, 0.64, 32.53], [2.0, 4.87, 32.53], [2.0, 2.05, 32.53], [2.0, 3.46, 30.72], [0.0, 2.09, 30.7], [0.0, 4.91, 30.67], [0.0, 0.67, 28.77], [2.0, 4.81, 28.79], [2.0, 1.97, 28.88], [2.0, 3.42, 27.12], [0.0, 2.28, 27.25], [0.0, 4.89, 26.81]], "largest_force_eV_per_A": 0.069}, "run_times": ["structure search with the learned potential PET-MAD and D3 (50 atoms): 132 s on 16 vCPUs (AMD EPYC).", "r²SCAN+rVV10 potentials and edges of a bulk crystal in our DFT code (2 atoms): 5 s on 16 vCPUs (Intel Xeon).", "HSE06 band edges of a bulk crystal in our DFT code (2 atoms): 6 s on 16 vCPUs (AMD EPYC).", "r²SCAN+rVV10 potentials and edges of a bulk crystal in our DFT code (3 atoms): 14 s on 16 vCPUs (AMD EPYC).", "HSE06 band edges of a bulk crystal in our DFT code (3 atoms): 74 s on 16 vCPUs (AMD EPYC).", "r²SCAN+rVV10 relaxation of a slab in our DFT code, 2 runs (30 to 50 atoms): 262 to 647 s each on 16 vCPUs (AMD EPYC).", "r²SCAN+rVV10 single point of a slab in our DFT code, 2 runs (30 to 50 atoms): 109 to 244 s each on 16 vCPUs (AMD EPYC).", "r²SCAN+rVV10 relaxation of a slab in our DFT code (20 atoms): 17 s on 16 vCPUs (AMD EPYC).", "r²SCAN+rVV10 single point of a slab in our DFT code (20 atoms): 9 s on 16 vCPUs (AMD EPYC)."]}